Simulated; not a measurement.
{"material": "P2₁/c Pb₂O₃(10-1) on Fm-3m MgO(100)", "family": "junctions of semiconductors and insulators", "design": {"substrate": "MgO", "film": "Pb2O3", "fit": 1}, "method": "One abrupt interface between two stoichiometric slabs in vacuum, at 0 K, with the film strained to the substrate. Indices are on the axes of each space group's standard setting. Each crystal was relaxed beforehand in r²SCAN+rVV10 in VASP. The learned potential PET-MAD ranked its faces and endings, and with D3 chose the arrangement, and but for magnetic metals and some other magnets set the film's thinning and inner displacements and each slab's far face, which DFT holds as they are. r²SCAN+rVV10 in our DFT code (PAW, 480 eV, dipole correction) relaxed up to 6 Å on each side of the interface, and the same atoms of each slab alone, for up to three pairs of endings. The values are those of the pair with the highest work of separation less the cost of its two cuts, which is the potential's less what the bare slabs gain in DFT. Band edges are those of the unstrained bulk crystals in HSE06, plus any spin–orbit shift from r²SCAN in VASP, lined up by the atoms' potentials in each slab's middle, and followed to the interface along any field there.", "check_against_measurements": {"summary": "The valence offsets were compared with published measurements on 103 pairs, whatever face was measured, and the conduction offsets on 40, many of them derived from measured gaps. They were 0.91 and 0.93 eV off (root mean square). Half of the valence offsets were within 0.38 eV, but 19 missed by over 1 eV, and the worst by 3.9 eV. Sorted afterwards, those with a face that is said to be made neutral by a partly filled plane, or with a warning of a field, did no better than predicting no change, and those with a gap of over 6 eV were about 1.2 eV off. The work and the dipole are unchecked. About a fifth of the library was added after this comparison: most of its magnets, ordered alloys and semimetals, every crystal of over 24 atoms, and those with Pr, Nd or a noble gas.", "properties": {"valence offset": {"bar": "missed, with a mean error in a change of 0.92 eV, against a bar of 0.35 and 1.76 for predicting no change", "least_change_taken_as_resolved": "0.95 eV"}, "conduction offset": {"bar": "missed, with a mean error in a change of 0.70 eV, against a bar of 0.35 and 1.42 for predicting no change", "least_change_taken_as_resolved": "0.95 eV"}}}, "known_limit": "Our DFT code often warns that a k-mesh, which is shifted off Γ, lacks the crystal's symmetry. For 107 bulk crystals with that warning, the HSE06 gaps were within 0.1 eV of VASP's. Its effect on the slabs is untested.", "warnings": ["Nothing tests how far the two crystals would react in time, or whether this interface could be grown. Other faces, endings or oxygen contents can give very different values."], "caution": "Some of these results are doubtful; see the notes after them.", "substrate": {"formula": "MgO", "space_group": "Fm-3m", "lattice_lengths_A": [4.185, 4.185, 4.185], "face": "(100)", "cells_in_the_ending": 1, "outer_planes_before_relaxing": "MgO, MgO at 2.1 Å", "on_the_relaxed_bare_face": "each element's outermost atom lies at a depth of 0.0 Å for O and 0.0 Å for Mg", "hse06_gap_eV": 6.69, "r2scan_rvv10_gap_without_spin_orbit_coupling_eV": 5.78, "spin_orbit_coupling_included": false, "bare_ionisation_energy_eV": 6.3, "bare_electron_affinity_eV": -0.39}, "film": {"formula": "Pb2O3", "space_group": "P2_1/c", "lattice_lengths_A": [7.562, 5.659, 7.824], "face": "(10-1)", "cells_in_the_ending": 1, "outer_planes_before_relaxing": "O, O₂ at 0.5 Å, Pb₂ at 1.1 Å, Pb₂ at 1.5 Å", "on_the_relaxed_bare_face": "each element's outermost atom lies at a depth of 0.0 Å for O and 0.7 Å for Pb", "note": "The lattice lengths are the unstrained crystal's, and the bare levels the strained film's.", "hse06_gap_eV": 1.99, "r2scan_rvv10_gap_without_spin_orbit_coupling_eV": 1.41, "spin_orbit_coupling_included": true, "bare_ionisation_energy_eV": 6.45, "bare_electron_affinity_eV": 4.47}, "fit": "1 cell of Pb₂O₃(10-1) on 6 of MgO(100), with [010] along [011], in 52.5 Å² and 178 atoms; the film is strained by +4.6% and +4.6% in the plane and −2.8% along its normal", "values": {"valence_offset_eV": 0.14, "conduction_offset_eV": -4.57, "work_of_separation_J_per_m2": 0.74, "shortest_distance_across_A": 2.1, "interface_dipole_eV": 0.29, "alignment": "between types I and II, as the two valence edges are nearly level"}, "standard_errors": {}, "definitions": {"valence_offset_eV": "The film's valence edge less the substrate's.", "conduction_offset_eV": "The film's conduction edge less the substrate's.", "work_of_separation_J_per_m2": "The energy to part the interface into two relaxed slabs, with the film still strained.", "shortest_distance_across_A": "The shortest distance between an atom of the substrate and one of the film.", "interface_dipole_eV": "How far joining raises the film's levels against the substrate's, from where a common vacuum level puts them."}, "search": ["the learned potential PET-MAD, with D3's dispersion, relaxed 32 placings, and has a work of separation of 1.16 J/m² for this one", "MgO ends, before relaxing and in one cell of its face, in MgO, MgO at 2.1 Å", "Pb₂O₃ ends, before relaxing and in one cell of its face, in O, O₂ at 0.5 Å, Pb₂ at 1.1 Å, Pb₂ at 1.5 Å"], "other_endings": [], "bonding": "shortest distance across 2.10 Å (O–Mg, the film's atom first); contacts within 1.17 times their covalent radii and 0.7 Å of both atoms' shortest: O–Mg 5.7 per nm² at 2.10–2.20 Å, Pb–Mg 3.8 per nm² at 3.20–3.30 Å", "structure": {"cell_A": [[5.918, 0.0, 0.0], [0.0, 8.877, 0.0], [0.0, 0.0, 53.76]], "symbols": "Mg O Mg O Mg O Mg O Mg O Mg O Mg O Mg O Mg O Mg O Mg O Mg O Mg O Mg O Mg O Mg O Mg O Mg O Mg O Mg O Mg O Mg O Mg O Mg O Mg O Mg O Mg O Mg O Mg O Mg O Mg O Mg O Mg O Mg O Mg O Mg O Mg O Mg O Mg O Mg O Mg O Mg O Mg O Mg O Mg O Mg O Mg O Mg O Mg O Mg O Mg O Mg O Mg O Mg O O O O Pb Pb Pb Pb O O O O O O Pb Pb Pb Pb O O O O O O Pb Pb Pb Pb O O O O O O Pb Pb Pb Pb O O O O O O Pb Pb Pb Pb O O O O O O Pb Pb Pb Pb O O O O O O Pb Pb Pb Pb O O O", "substrate_atoms": 108, "positions_from_the_learned_potential_A": [[5.92, 8.88, 7.14], [1.48, 1.48, 7.13], [1.48, 1.48, 9.23], [5.92, 8.88, 9.25], [2.96, 2.96, 11.32], [1.48, 1.48, 11.34], [1.48, 1.48, 13.42], [0.0, 2.96, 13.42], [0.0, 0.0, 15.52], [1.48, 1.48, 15.52], [1.48, 1.48, 17.61], [2.96, 0.0, 17.61], [5.92, 8.88, 19.74], [1.48, 1.48, 19.67], [1.47, 1.5, 21.83], [5.92, 0.0, 21.78], [0.01, 8.88, 23.87], [1.51, 1.47, 23.9], [5.92, 2.96, 7.14], [1.48, 4.44, 7.13], [1.48, 4.44, 9.23], [5.92, 2.96, 9.25], [2.96, 5.92, 11.32], [1.48, 4.44, 11.34], [1.48, 4.44, 13.42], [0.0, 5.92, 13.42], [0.0, 2.96, 15.52], [1.48, 4.44, 15.52], [1.48, 4.44, 17.61], [2.96, 2.96, 17.61], [0.0, 2.96, 19.73], [1.48, 4.44, 19.67], [1.46, 4.45, 21.83], [0.01, 2.95, 21.74], [0.05, 2.98, 24.14], [1.47, 4.43, 23.83], [5.92, 5.92, 7.14], [1.48, 7.4, 7.13], [1.48, 7.4, 9.23], [5.92, 5.92, 9.25], [2.96, 8.88, 11.32], [1.48, 7.4, 11.34], [1.48, 7.4, 13.42], [0.0, 8.88, 13.42], [0.0, 5.92, 15.52], [1.48, 7.4, 15.52], [1.48, 7.4, 17.61], [2.96, 5.92, 17.61], [5.92, 5.92, 19.73], [1.48, 7.4, 19.67], [1.48, 7.38, 21.84], [5.91, 5.93, 21.77], [5.9, 5.94, 24.03], [1.5, 7.43, 23.88], [2.96, 8.88, 7.14], [4.44, 1.48, 7.13], [4.44, 1.48, 9.23], [2.96, 8.88, 9.25], [5.92, 2.96, 11.32], [4.44, 1.48, 11.34], [4.44, 1.48, 13.42], [2.96, 2.96, 13.42], [2.96, 0.0, 15.52], [4.44, 1.48, 15.52], [4.44, 1.48, 17.61], [5.92, 8.88, 17.61], [2.96, 0.0, 19.73], [4.44, 1.48, 19.67], [4.46, 1.5, 21.84], [2.97, 0.01, 21.77], [2.96, 0.0, 23.85], [4.45, 1.48, 23.95], [2.96, 2.96, 7.14], [4.44, 4.44, 7.13], [4.44, 4.44, 9.23], [2.96, 2.96, 9.25], [5.92, 5.92, 11.32], [4.44, 4.44, 11.34], [4.44, 4.44, 13.42], [2.96, 5.92, 13.42], [2.96, 2.96, 15.52], [4.44, 4.44, 15.52], [4.44, 4.44, 17.61], [5.92, 2.96, 17.61], [2.96, 2.96, 19.73], [4.44, 4.44, 19.67], [4.46, 4.44, 21.85], [2.97, 2.95, 21.77], [2.96, 2.98, 23.85], [4.45, 4.4, 23.85], [2.96, 5.92, 7.14], [4.44, 7.4, 7.13], [4.44, 7.4, 9.23], [2.96, 5.92, 9.25], [5.92, 8.88, 11.32], [4.44, 7.4, 11.34], [4.44, 7.4, 13.42], [2.96, 8.88, 13.42], [2.96, 5.92, 15.52], [4.44, 7.4, 15.52], [4.44, 7.4, 17.61], [5.92, 5.92, 17.61], [2.96, 5.92, 19.74], [4.44, 7.4, 19.67], [4.43, 7.38, 21.84], [2.96, 5.91, 21.77], [2.94, 5.86, 24.01], [4.41, 7.43, 23.9], [4.71, 8.58, 46.63], [1.63, 1.45, 46.44], [4.51, 3.04, 46.33], [0.64, 3.55, 45.94], [0.68, 8.58, 45.62], [3.65, 1.31, 45.62], [3.83, 6.42, 45.7], [0.11, 6.6, 45.07], [2.67, 8.28, 44.78], [5.56, 0.9, 44.2], [2.75, 2.33, 43.84], [0.02, 3.82, 43.6], [3.17, 5.49, 43.49], [0.97, 5.95, 42.9], [0.87, 1.99, 42.68], [3.89, 3.75, 42.55], [3.83, 8.64, 42.38], [1.63, 0.22, 41.85], [4.78, 1.92, 41.74], [1.96, 3.35, 41.33], [4.92, 4.8, 40.79], [1.82, 6.25, 40.38], [4.59, 7.92, 40.19], [0.88, 8.4, 39.71], [0.92, 4.38, 39.62], [3.82, 6.13, 39.38], [3.85, 2.12, 39.3], [0.15, 2.59, 38.81], [2.92, 4.26, 38.61], [5.73, 5.69, 38.21], [2.78, 7.15, 37.67], [5.87, 8.59, 37.26], [3.11, 1.4, 37.08], [0.89, 1.86, 36.6], [0.86, 6.71, 36.51], [3.87, 8.48, 36.26], [3.84, 4.45, 36.18], [1.63, 4.92, 35.69], [4.78, 6.61, 35.51], [1.96, 8.04, 35.1], [4.92, 0.61, 34.56], [1.82, 2.06, 34.15], [4.59, 3.73, 33.96], [0.88, 4.21, 33.48], [0.92, 0.19, 33.39], [3.82, 1.94, 33.15], [3.85, 6.8, 33.07], [0.15, 7.27, 32.58], [2.92, 0.07, 32.38], [5.73, 1.5, 31.98], [2.78, 2.96, 31.44], [5.87, 4.4, 31.03], [3.1, 6.12, 30.85], [0.91, 6.56, 30.43], [0.85, 2.53, 30.27], [3.87, 4.29, 30.13], [3.81, 0.27, 29.98], [1.62, 0.78, 29.32], [4.76, 2.38, 29.26], [1.99, 3.91, 28.86], [4.85, 4.98, 28.29], [2.03, 6.91, 28.04], [4.74, 8.5, 27.76], [1.01, 8.84, 27.23], [1.1, 4.91, 27.14], [4.03, 6.62, 27.15], [4.14, 2.85, 27.03], [0.26, 3.14, 26.29], [2.95, 5.18, 26.05], [5.88, 6.34, 26.08]], "relaxed_positions_A": [[5.92, 8.88, 7.14], [1.48, 1.48, 7.13], [1.48, 1.48, 9.23], [5.92, 8.88, 9.25], [2.96, 2.96, 11.32], [1.48, 1.48, 11.34], [1.48, 1.48, 13.42], [0.0, 2.96, 13.42], [0.0, 0.0, 15.52], [1.48, 1.48, 15.52], [1.48, 1.48, 17.61], [2.96, 0.0, 17.61], [5.92, 8.88, 19.71], [1.48, 1.48, 19.71], [1.47, 1.49, 21.81], [5.89, 0.01, 21.83], [0.0, 8.88, 23.87], [1.5, 1.47, 23.91], [5.92, 2.96, 7.14], [1.48, 4.44, 7.13], [1.48, 4.44, 9.23], [5.92, 2.96, 9.25], [2.96, 5.92, 11.32], [1.48, 4.44, 11.34], [1.48, 4.44, 13.42], [0.0, 5.92, 13.42], [0.0, 2.96, 15.52], [1.48, 4.44, 15.52], [1.48, 4.44, 17.61], [2.96, 2.96, 17.61], [0.0, 2.96, 19.71], [1.48, 4.44, 19.71], [1.46, 4.45, 21.82], [-0.01, 2.94, 21.81], [0.05, 3.0, 24.06], [1.46, 4.44, 23.87], [5.92, 5.92, 7.14], [1.48, 7.4, 7.13], [1.48, 7.4, 9.23], [5.92, 5.92, 9.25], [2.96, 8.88, 11.32], [1.48, 7.4, 11.34], [1.48, 7.4, 13.42], [0.0, 8.88, 13.42], [0.0, 5.92, 15.52], [1.48, 7.4, 15.52], [1.48, 7.4, 17.61], [2.96, 5.92, 17.61], [5.91, 5.92, 19.71], [1.48, 7.41, 19.72], [1.48, 7.39, 21.83], [5.91, 5.94, 21.81], [5.91, 5.94, 23.98], [1.49, 7.44, 23.92], [2.96, 8.88, 7.14], [4.44, 1.48, 7.13], [4.44, 1.48, 9.23], [2.96, 8.88, 9.25], [5.92, 2.96, 11.32], [4.44, 1.48, 11.34], [4.44, 1.48, 13.42], [2.96, 2.96, 13.42], [2.96, 0.0, 15.52], [4.44, 1.48, 15.52], [4.44, 1.48, 17.61], [5.92, 8.88, 17.61], [2.96, 0.0, 19.71], [4.44, 1.48, 19.7], [4.45, 1.5, 21.78], [2.98, 0.02, 21.81], [2.94, -0.0, 23.86], [4.43, 1.49, 24.16], [2.96, 2.96, 7.14], [4.44, 4.44, 7.13], [4.44, 4.44, 9.23], [2.96, 2.96, 9.25], [5.92, 5.92, 11.32], [4.44, 4.44, 11.34], [4.44, 4.44, 13.42], [2.96, 5.92, 13.42], [2.96, 2.96, 15.52], [4.44, 4.44, 15.52], [4.44, 4.44, 17.61], [5.92, 2.96, 17.61], [2.96, 2.97, 19.71], [4.44, 4.44, 19.71], [4.46, 4.45, 21.83], [2.97, 2.95, 21.8], [2.93, 3.01, 23.83], [4.45, 4.41, 23.85], [2.96, 5.92, 7.14], [4.44, 7.4, 7.13], [4.44, 7.4, 9.23], [2.96, 5.92, 9.25], [5.92, 8.88, 11.32], [4.44, 7.4, 11.34], [4.44, 7.4, 13.42], [2.96, 8.88, 13.42], [2.96, 5.92, 15.52], [4.44, 7.4, 15.52], [4.44, 7.4, 17.61], [5.92, 5.92, 17.61], [2.96, 5.92, 19.72], [4.44, 7.4, 19.71], [4.42, 7.38, 21.82], [2.95, 5.92, 21.81], [2.94, 5.86, 23.98], [4.39, 7.43, 23.99], [4.8, 8.4, 46.44], [1.72, 1.27, 46.25], [4.6, 2.86, 46.14], [0.73, 3.37, 45.75], [0.77, 8.4, 45.43], [3.74, 1.13, 45.43], [3.92, 6.24, 45.5], [0.2, 6.42, 44.88], [2.76, 8.1, 44.59], [5.65, 0.72, 44.01], [2.84, 2.15, 43.65], [0.11, 3.64, 43.41], [3.26, 5.31, 43.3], [1.06, 5.77, 42.71], [0.96, 1.81, 42.49], [3.98, 3.57, 42.36], [3.93, 8.46, 42.19], [1.72, 0.04, 41.66], [4.87, 1.74, 41.55], [2.05, 3.17, 41.14], [5.01, 4.62, 40.6], [1.91, 6.07, 40.19], [4.68, 7.74, 40.0], [0.97, 8.22, 39.52], [1.01, 4.2, 39.43], [3.91, 5.95, 39.19], [3.94, 1.94, 39.11], [0.24, 2.41, 38.62], [3.01, 4.08, 38.42], [5.82, 5.51, 38.02], [2.87, 6.97, 37.48], [5.96, 8.41, 37.07], [3.2, 1.22, 36.89], [0.98, 1.68, 36.4], [0.95, 6.53, 36.32], [3.96, 8.3, 36.07], [3.93, 4.27, 35.99], [1.72, 4.74, 35.5], [4.87, 6.43, 35.32], [2.05, 7.86, 34.91], [5.01, 0.43, 34.36], [1.91, 1.88, 33.96], [4.68, 3.55, 33.77], [0.97, 4.03, 33.29], [1.01, 0.01, 33.2], [3.91, 1.76, 32.96], [3.94, 6.62, 32.87], [0.24, 7.09, 32.39], [3.01, -0.11, 32.19], [5.82, 1.32, 31.79], [2.87, 2.78, 31.25], [5.96, 4.22, 30.84], [3.16, 5.84, 30.77], [1.0, 6.36, 30.2], [0.93, 2.39, 30.07], [3.96, 4.12, 29.87], [3.87, 0.13, 29.73], [1.72, 0.69, 29.13], [4.83, 2.25, 29.06], [2.05, 3.8, 28.72], [5.12, 5.25, 28.38], [2.2, 6.9, 28.0], [4.75, 8.6, 27.4], [1.13, 8.63, 26.97], [1.11, 4.73, 26.99], [4.1, 6.56, 27.01], [4.18, 2.16, 26.65], [0.23, 2.98, 26.21], [3.0, 5.04, 26.02], [6.01, 6.33, 26.05]], "largest_force_eV_per_A": 0.095}, "notes_on_the_results": {"warnings": ["In the joined cell, through much of the slab of Pb₂O₃, some distances between neighbours have changed by about 0.3 Å beyond any strain, so it may no longer have the structure that is named."]}, "run_times": ["structure search with the learned potential PET-MAD and D3 (178 atoms): 403 s on 16 vCPUs (AMD EPYC).", "r²SCAN+rVV10 potentials and edges of a bulk crystal in our DFT code, 2 runs (2 to 20 atoms): 6 to 25 s each on 16 vCPUs (Intel Xeon).", "HSE06 band edges of a bulk crystal in our DFT code (2 atoms): 4 s on 16 vCPUs (AMD EPYC).", "HSE06 band edges of a bulk crystal in our DFT code (20 atoms): 13 s on 60 vCPUs (AMD EPYC).", "r²SCAN+rVV10 relaxation of a slab in our DFT code, 3 runs (70 to 178 atoms): 50 to 1,021 s each on 16 vCPUs (AMD EPYC, Intel Xeon).", "r²SCAN+rVV10 single point of a slab in our DFT code, 3 runs (70 to 178 atoms): 30 to 206 s each on 16 vCPUs (AMD EPYC, Intel Xeon)."]}